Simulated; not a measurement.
{"formula": "K4SnAs2F14", "space_group": "P-1", "property": "orbital make-up of the electronic states", "method": {"name": "r²SCAN, with Löwdin's projections of the states", "program": "our DFT code", "known_error": "In our tests on 61 crystals, our DFT code and VASP agreed within 0.05 eV on a centre and 1 point on a share nine times in ten, but another choice of orbitals often changes a share by 10 to 60% of itself, and typically moves a centre by 0.1 eV, or by 0.3 for an early metal's d and 0.7 for a metal's p."}, "notes": ["Our DFT code projects the states on free atoms' orbitals, made orthogonal by Löwdin's method, and our own script averages over energy, so counts and shares are approximate.", "A shell's centre is the mean energy of the middle 80% of its filled states, over all its element's atoms, and its marks are the means around their 10% and 90% points. Its count includes its share of the bonds, so a formally empty shell has one too.", "What a shell has below the lowest energy that is counted, as in the 2s bands of N, O and F, is left out, so its count can be short.", "Energies are from the valence-band top, and states are counted down to −12 eV, or −17 for K 3p, Sn 5s and As 4s. A shell may have gaps between its marks, so its centre is a mean and needn't be a level. Weight in a distant band can pull a mark far out, and the centre too.", "The shares of the highest filled and the lowest empty state are means over any states that are degenerate with them. Those within 0.3 eV can differ, since a flatter band nearby can outweigh that state.", "The rest of the states lies in shells that aren't named, such as most elements' outer s, or in no orbital, as between the atoms. Most metals' empty p shells aren't projected on, so their neighbours' counts and shares take in part of that weight.", "These states are calculated without spin–orbit coupling, which would split Sn 5p.", "The remaining notes are on the crystal's structure and ground state.", "The gap of a halide in r²SCAN is typically 25 to 35% too narrow, by our tests."], "structure": {"cell": {"a": 6.732, "b": 7.258, "c": 7.588, "alpha": 92.51, "beta": 90.56, "gamma": 115}, "sites": [["K", "2i", 0.1542, 0.249, 0.5874], ["K", "2i", 0.2911, 0.5578, 0.1334], ["Sn", "1a", 0, 0, 0], ["As", "2i", 0.3623, 0.7867, 0.6716], ["F", "2i", 0.052, 0.7585, 0.0531], ["F", "2i", 0.0818, 0.6096, 0.6695], ["F", "2i", 0.1257, 0.127, 0.2345], ["F", "2i", 0.2644, 0.9219, 0.5061], ["F", "2i", 0.2888, 0.1335, 0.8913], ["F", "2i", 0.4023, 0.5752, 0.7972], ["F", "2i", 0.415, 0.6611, 0.483]], "relaxed_in": "r²SCAN", "starting_structure": "a guess, made by putting other elements into another crystal's structure, and relaxing or resizing it with learned potentials"}, "values": {"filled_shells": {"K 3p": {"electrons_per_atom": 6.0, "centre_eV": -10.46, "lower_mark_eV": -10.6, "upper_mark_eV": -10.4}, "Sn 5s": {"electrons_per_atom": 0.5, "centre_eV": -6.31, "lower_mark_eV": -6.3, "upper_mark_eV": -6.3}, "Sn 5p": {"electrons_per_atom": 0.7, "centre_eV": -4.03, "lower_mark_eV": -4.2, "upper_mark_eV": -3.2}, "As 4s": {"electrons_per_atom": 1.6, "centre_eV": -6.24, "lower_mark_eV": -9.4, "upper_mark_eV": -0.1}, "As 4p": {"electrons_per_atom": 1.3, "centre_eV": -3.87, "lower_mark_eV": -5.3, "upper_mark_eV": -0.1}, "F 2p": {"electrons_per_atom": 5.6, "centre_eV": -2.77, "lower_mark_eV": -5.1, "upper_mark_eV": -1.6}}, "shares_within_0.3_eV_of_the_valence_band_top_percent": {"F 2p": 58, "As 4s": 24, "As 4p": 15, "the rest": 3}, "shares_within_0.3_eV_of_the_conduction_band_bottom_percent": {"Sn 5s": 28, "As 4p": 28, "F 2p": 22, "As 4s": 1, "the rest": 22}, "shares_of_the_highest_filled_state_percent": {"F 2p": 59, "As 4s": 25, "As 4p": 14, "the rest": 2}, "shares_of_the_lowest_empty_state_percent": {"As 4p": 35, "Sn 5s": 23, "F 2p": 20, "the rest": 23}}, "ground_state": {"method": "r²SCAN", "program": "our DFT code", "energy_above_hull_meV_per_atom": 0, "magnetic_order": "none"}, "notes_on_the_results": {"notes": ["The highest energy at which K 3p holds most of the states is −10.28 eV, and the next band begins 0.85 eV above that."]}, "run_times": {"this_property": ["Our DFT code, r²SCAN single point with density of states (21 atoms, 4×4×4 k-mesh, 648-point k-mesh for the density of states): 90 s on 16 vCPUs (Intel Xeon)."]}}